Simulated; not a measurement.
{"series": "Clusters of 6 atoms on Ag(111)", "what_changes": "the metal", "about": "These values are gathered from the members' own records, and the series may have further members that aren't given here. A pair of members is compared in the methods that have both. The methods disagree on it if two put it in opposite orders, each by more than any stated margin, and it's otherwise too close to tell if one is within that margin. Signs are counted likewise. A percentage is null where the mean size is within the margin. Agreement between methods doesn't show that they're right.", "quantities": [{"quantity": "heaped less flat, for the whole cluster (positive if flat is lower), in eV", "methods_and_checks": ["Slab DFT in our DFT code, on the lowest flat and heaped clusters that a search with learned potentials and DFT found. Each semilocal method relaxed those, and any hybrid's or VASP's values are single points. A positive binding is a gain. One that breaks or much stretches a bond of the slab counts as reacted, and is used only where no other was found, or where most clusters react. A cluster is heaped if an atom sits on top of others, or stands over 1.2 Å above one and clearly further from the slab, so an upright one counts. Any other is called flat, and can be tilted, puckered or even three-dimensional. Either may be a saddle. This method missed our own marks against measurements. In r²SCAN+rVV10, dimers' binding on metals had a median error of 47% (0.09 eV; always guessing the measured median gives 34%), too strong in 6 of 14, with the right sign in 10 of 11 changes over 0.1 eV. Lone atoms' binding, nearly all on metals, had a median error of 26% (0.53 eV; always guessing the measured median gives 15%), too strong in 21 of 26, with the right sign in 48 of 62 changes over 0.1 eV. Whether the flat cluster of six is the lower gave the observed wetting in 50 of 59 pairs, and wrongly said 'wets' in 9 and 'does not wet' in 0, while guessing that metals alone are wetted gets 50. No nitride, silica or passivated face was among these. The search can miss a form's lowest cluster, and the slab, its mesh or a sheet's cell can be too small. A search of twice the effort from another seed, on 25 random pairs whose surface mostly stays intact, ended over 0.1 eV lower for 8 of 129 structures and as much higher for 1 (by at most 1.2 eV, or 11% of that one's binding against free atoms). It found 6 forms that the first hadn't, and missed 3. With a denser mesh (and a metal one layer thicker) or a wider sheet, the binding per atom of 12 clusters of four against free atoms moved by at most 0.09 eV (2%). Heaped less flat moved by at most 0.11 eV (10% of its mean size), but for one case whose new search missed the lowest heap, by 2.0 eV."], "members": [{"member": "Ag", "r²SCAN+rVV10": 0.31, "RPBE": 0.14, "PBEsol": 0.3}, {"member": "Al", "r²SCAN+rVV10": 0.62, "RPBE": 0.48, "PBEsol": 0.6}, {"member": "Au", "note": "Its own record lists doubts.", "r²SCAN+rVV10": 0.4, "RPBE": 0.23, "PBEsol": 0.36}, {"member": "Bi", "note": "Its own record lists doubts.", "r²SCAN+rVV10": 2.16, "RPBE": 1.16, "PBEsol": 2.0}, {"member": "Co", "r²SCAN+rVV10": -0.09, "RPBE": -0.35}, {"member": "Cu", "r²SCAN+rVV10": 0.12, "RPBE": 0.03, "PBEsol": 0.12}, {"member": "Fe", "r²SCAN+rVV10": -0.52, "RPBE": -0.71}, {"member": "In", "note": "Its own record lists doubts.", "r²SCAN+rVV10": 0.77, "RPBE": 0.45, "PBEsol": 0.7}, {"member": "Ir", "note": "Its own record lists doubts.", "r²SCAN+rVV10": 0.69, "RPBE": 0.32, "PBEsol": 0.54}, {"member": "Mg", "r²SCAN+rVV10": 0.21, "RPBE": 0.08, "PBEsol": 0.24}, {"member": "Mn", "r²SCAN+rVV10": 0.16, "RPBE": -0.02, "PBEsol": 0.04}, {"member": "Mo", "note": "A reacted structure lies 0.4 eV lower in r²SCAN+rVV10. Its own record lists doubts.", "r²SCAN+rVV10": -0.1, "RPBE": -0.24, "PBEsol": -0.06}, {"member": "Nb", "note": "Its own record lists doubts.", "r²SCAN+rVV10": 0.27, "RPBE": 0.04, "PBEsol": 0.41}, {"member": "Ni", "note": "Its own record lists doubts.", "r²SCAN+rVV10": -0.08, "RPBE": 0.01}, {"member": "Pd", "note": "A reacted structure lies 0.5 eV lower in r²SCAN+rVV10. Its own record lists doubts.", "r²SCAN+rVV10": 0.72, "RPBE": 0.57, "PBEsol": 0.7}, {"member": "Pt", "note": "Its own record lists doubts.", "r²SCAN+rVV10": 1.28, "RPBE": 1.02, "PBEsol": 1.15}, {"member": "Re", "note": "Its own record lists doubts.", "r²SCAN+rVV10": -1.14, "RPBE": -1.91, "PBEsol": -1.52}, {"member": "Rh", "note": "Its own record lists doubts.", "r²SCAN+rVV10": 0.16, "RPBE": 0.18, "PBEsol": 0.4}, {"member": "Ru", "note": "Its own record lists doubts.", "r²SCAN+rVV10": -0.46, "RPBE": -1.01, "PBEsol": -0.84}, {"member": "Sb", "note": "Its own record lists doubts.", "r²SCAN+rVV10": 1.05, "RPBE": 0.66, "PBEsol": 1.09}, {"member": "Sn", "note": "Its own record lists doubts.", "r²SCAN+rVV10": 0.32, "RPBE": 0.08, "PBEsol": 0.41}, {"member": "Ti", "note": "A reacted structure lies 1.1 eV lower in r²SCAN+rVV10. Its own record lists doubts.", "r²SCAN+rVV10": -0.61, "RPBE": -0.83, "PBEsol": -0.47}, {"member": "W", "note": "A reacted structure lies 1.7 eV lower in r²SCAN+rVV10. Its own record lists doubts.", "r²SCAN+rVV10": -1.06, "RPBE": -1.41, "PBEsol": -0.95}, {"member": "Zn", "r²SCAN+rVV10": 0.05, "RPBE": 0.03, "PBEsol": 0.07}], "agreement": {"margin": 0.05, "RPBE against r²SCAN+rVV10": {"on_each_member's_sign": {"agree": 19, "disagree": 0, "too_close_to_tell": 5}, "on_each_pair's_order": {"agree": 241, "disagree": 5, "too_close_to_tell": 30}, "mean_difference": -0.26, "mean_absolute_difference_as_percent_of_the_mean_size": 48.3, "mean_absolute_difference_in_changes_between_members_as_percent_of_their_mean_size": 30.3}, "PBEsol against r²SCAN+rVV10": {"on_each_member's_sign": {"agree": 19, "disagree": 0, "too_close_to_tell": 2}, "on_each_pair's_order": {"agree": 190, "disagree": 3, "too_close_to_tell": 17}, "mean_difference": -0.03, "mean_absolute_difference_as_percent_of_the_mean_size": 18.4, "mean_absolute_difference_in_changes_between_members_as_percent_of_their_mean_size": 20.6}}}, {"quantity": "binding per atom, against lone adatoms, in eV", "methods_and_checks": ["Slab DFT in our DFT code, on the lowest flat and heaped clusters that a search with learned potentials and DFT found. Each semilocal method relaxed those, and any hybrid's or VASP's values are single points. A positive binding is a gain. One that breaks or much stretches a bond of the slab counts as reacted, and is used only where no other was found, or where most clusters react. A cluster is heaped if an atom sits on top of others, or stands over 1.2 Å above one and clearly further from the slab, so an upright one counts. Any other is called flat, and can be tilted, puckered or even three-dimensional. Either may be a saddle. This method missed our own marks against measurements. In r²SCAN+rVV10, dimers' binding on metals had a median error of 47% (0.09 eV; always guessing the measured median gives 34%), too strong in 6 of 14, with the right sign in 10 of 11 changes over 0.1 eV. Lone atoms' binding, nearly all on metals, had a median error of 26% (0.53 eV; always guessing the measured median gives 15%), too strong in 21 of 26, with the right sign in 48 of 62 changes over 0.1 eV. Whether the flat cluster of six is the lower gave the observed wetting in 50 of 59 pairs, and wrongly said 'wets' in 9 and 'does not wet' in 0, while guessing that metals alone are wetted gets 50. No nitride, silica or passivated face was among these. The search can miss a form's lowest cluster, and the slab, its mesh or a sheet's cell can be too small. A search of twice the effort from another seed, on 25 random pairs whose surface mostly stays intact, ended over 0.1 eV lower for 8 of 129 structures and as much higher for 1 (by at most 1.2 eV, or 11% of that one's binding against free atoms). It found 6 forms that the first hadn't, and missed 3. With a denser mesh (and a metal one layer thicker) or a wider sheet, the binding per atom of 12 clusters of four against free atoms moved by at most 0.09 eV (2%). Heaped less flat moved by at most 0.11 eV (10% of its mean size), but for one case whose new search missed the lowest heap, by 2.0 eV."], "members": [{"member": "Ag", "r²SCAN+rVV10": 0.32, "RPBE": 0.18, "PBEsol": 0.31}, {"member": "Al", "r²SCAN+rVV10": 0.8, "RPBE": 0.76, "PBEsol": 0.67}, {"member": "Au", "note": "Its own record lists doubts.", "r²SCAN+rVV10": 0.31, "RPBE": 0.11, "PBEsol": 0.33}, {"member": "Bi", "note": "Its own record lists doubts.", "r²SCAN+rVV10": 0.46, "RPBE": 0.41, "PBEsol": 0.45}, {"member": "Co", "r²SCAN+rVV10": 0.77, "RPBE": 1.02}, {"member": "Cu", "r²SCAN+rVV10": 0.51, "RPBE": 0.39, "PBEsol": 0.49}, {"member": "Fe", "r²SCAN+rVV10": 0.95, "RPBE": 1.1}, {"member": "In", "note": "Its own record lists doubts.", "r²SCAN+rVV10": 0.37, "RPBE": 0.25, "PBEsol": 0.32}, {"member": "Ir", "note": "Its own record lists doubts.", "r²SCAN+rVV10": 2.15, "RPBE": 2.07, "PBEsol": 2.31}, {"member": "Mg", "r²SCAN+rVV10": 0.22, "RPBE": 0.25, "PBEsol": 0.11}, {"member": "Mn", "r²SCAN+rVV10": 0.52, "RPBE": 0.59, "PBEsol": 0.61}, {"member": "Mo", "note": "A reacted structure lies 0.4 eV lower in r²SCAN+rVV10. Its own record lists doubts.", "r²SCAN+rVV10": 1.71, "RPBE": 2.1, "PBEsol": 2.6}, {"member": "Nb", "note": "Its own record lists doubts.", "r²SCAN+rVV10": 2.29, "RPBE": 2.41, "PBEsol": 2.73}, {"member": "Ni", "note": "Its own record lists doubts.", "r²SCAN+rVV10": 0.87, "RPBE": 0.87}, {"member": "Pd", "note": "A reacted structure lies 0.5 eV lower in r²SCAN+rVV10. Its own record lists doubts.", "r²SCAN+rVV10": 0.6, "RPBE": 0.44, "PBEsol": 0.65}, {"member": "Pt", "note": "Its own record lists doubts.", "r²SCAN+rVV10": 0.99, "RPBE": 0.79, "PBEsol": 1.03}, {"member": "Re", "note": "Its own record lists doubts.", "r²SCAN+rVV10": 2.98, "RPBE": 3.19, "PBEsol": 3.61}, {"member": "Rh", "note": "Its own record lists doubts.", "r²SCAN+rVV10": 1.35, "RPBE": 1.28, "PBEsol": 1.51}, {"member": "Ru", "note": "Its own record lists doubts.", "r²SCAN+rVV10": 1.76, "RPBE": 2.09, "PBEsol": 2.45}, {"member": "Sb", "note": "Its own record lists doubts.", "r²SCAN+rVV10": 0.42, "RPBE": 0.39, "PBEsol": 0.43}, {"member": "Sn", "note": "Its own record lists doubts.", "r²SCAN+rVV10": 0.66, "RPBE": 0.61, "PBEsol": 0.63}, {"member": "Ti", "note": "A reacted structure lies 1.1 eV lower in r²SCAN+rVV10. Its own record lists doubts.", "r²SCAN+rVV10": 1.0, "RPBE": 1.32, "PBEsol": 1.38}, {"member": "W", "note": "A reacted structure lies 1.7 eV lower in r²SCAN+rVV10. Its own record lists doubts.", "r²SCAN+rVV10": 3.04, "RPBE": 3.18, "PBEsol": 3.58}, {"member": "Zn", "r²SCAN+rVV10": 0.32, "RPBE": 0.2, "PBEsol": 0.24}], "agreement": {"margin": 0.04, "RPBE against r²SCAN+rVV10": {"on_each_member's_sign": {"agree": 24, "disagree": 0}, "on_each_pair's_order": {"agree": 250, "disagree": 7, "too_close_to_tell": 19}, "mean_difference": 0.0263, "mean_absolute_difference_as_percent_of_the_mean_size": 13.4, "mean_absolute_difference_in_changes_between_members_as_percent_of_their_mean_size": 22.3}, "PBEsol against r²SCAN+rVV10": {"on_each_member's_sign": {"agree": 21, "disagree": 0}, "on_each_pair's_order": {"agree": 192, "disagree": 3, "too_close_to_tell": 15}, "mean_difference": 0.174, "mean_absolute_difference_as_percent_of_the_mean_size": 19.9, "mean_absolute_difference_in_changes_between_members_as_percent_of_their_mean_size": 32.8}}}, {"quantity": "energy per atom over the bulk metal, in eV", "methods_and_checks": ["Slab DFT in our DFT code, on the lowest flat and heaped clusters that a search with learned potentials and DFT found. Each semilocal method relaxed those, and any hybrid's or VASP's values are single points. A positive binding is a gain. One that breaks or much stretches a bond of the slab counts as reacted, and is used only where no other was found, or where most clusters react. A cluster is heaped if an atom sits on top of others, or stands over 1.2 Å above one and clearly further from the slab, so an upright one counts. Any other is called flat, and can be tilted, puckered or even three-dimensional. Either may be a saddle. This method missed our own marks against measurements. In r²SCAN+rVV10, dimers' binding on metals had a median error of 47% (0.09 eV; always guessing the measured median gives 34%), too strong in 6 of 14, with the right sign in 10 of 11 changes over 0.1 eV. Lone atoms' binding, nearly all on metals, had a median error of 26% (0.53 eV; always guessing the measured median gives 15%), too strong in 21 of 26, with the right sign in 48 of 62 changes over 0.1 eV. Whether the flat cluster of six is the lower gave the observed wetting in 50 of 59 pairs, and wrongly said 'wets' in 9 and 'does not wet' in 0, while guessing that metals alone are wetted gets 50. No nitride, silica or passivated face was among these. The search can miss a form's lowest cluster, and the slab, its mesh or a sheet's cell can be too small. A search of twice the effort from another seed, on 25 random pairs whose surface mostly stays intact, ended over 0.1 eV lower for 8 of 129 structures and as much higher for 1 (by at most 1.2 eV, or 11% of that one's binding against free atoms). It found 6 forms that the first hadn't, and missed 3. With a denser mesh (and a metal one layer thicker) or a wider sheet, the binding per atom of 12 clusters of four against free atoms moved by at most 0.09 eV (2%). Heaped less flat moved by at most 0.11 eV (10% of its mean size), but for one case whose new search missed the lowest heap, by 2.0 eV."], "members": [{"member": "Ag", "r²SCAN+rVV10": 0.45, "RPBE": 0.3, "PBEsol": 0.44}, {"member": "Al", "r²SCAN+rVV10": 0.29, "RPBE": 0.37, "PBEsol": 0.25}, {"member": "Au", "note": "Its own record lists doubts.", "r²SCAN+rVV10": 0.41, "RPBE": 0.22, "PBEsol": 0.42}, {"member": "Co", "r²SCAN+rVV10": 1.52, "RPBE": 1.45}, {"member": "Cu", "r²SCAN+rVV10": 0.88, "RPBE": 0.7, "PBEsol": 0.84}, {"member": "Fe", "r²SCAN+rVV10": 1.51, "RPBE": 1.37}, {"member": "Ir", "note": "Its own record lists doubts.", "r²SCAN+rVV10": 2.14, "RPBE": 1.87, "PBEsol": 2.21}, {"member": "Mg", "r²SCAN+rVV10": 0.06, "RPBE": 0.19, "PBEsol": -0.01}, {"member": "Mo", "note": "A reacted structure lies 0.4 eV lower in r²SCAN+rVV10. Its own record lists doubts.", "r²SCAN+rVV10": 2.33, "RPBE": 2.11, "PBEsol": 2.28}, {"member": "Nb", "note": "Its own record lists doubts.", "r²SCAN+rVV10": 1.91, "RPBE": 1.83, "PBEsol": 1.88}, {"member": "Ni", "note": "Its own record lists doubts.", "r²SCAN+rVV10": 1.37, "RPBE": 1.22}, {"member": "Pd", "note": "A reacted structure lies 0.5 eV lower in r²SCAN+rVV10. Its own record lists doubts.", "r²SCAN+rVV10": 0.78, "RPBE": 0.58, "PBEsol": 0.82}, {"member": "Pt", "note": "Its own record lists doubts.", "r²SCAN+rVV10": 1.07, "RPBE": 0.85, "PBEsol": 1.14}, {"member": "Re", "note": "Its own record lists doubts.", "r²SCAN+rVV10": 2.77, "RPBE": 2.41, "PBEsol": 2.7}, {"member": "Rh", "note": "Its own record lists doubts.", "r²SCAN+rVV10": 1.66, "RPBE": 1.46, "PBEsol": 1.76}, {"member": "Ru", "note": "Its own record lists doubts.", "r²SCAN+rVV10": 2.23, "RPBE": 1.93, "PBEsol": 2.27}, {"member": "Ti", "note": "A reacted structure lies 1.1 eV lower in r²SCAN+rVV10. Its own record lists doubts.", "r²SCAN+rVV10": 1.33, "RPBE": 1.35, "PBEsol": 1.36}, {"member": "W", "note": "A reacted structure lies 1.7 eV lower in r²SCAN+rVV10. Its own record lists doubts.", "r²SCAN+rVV10": 2.97, "RPBE": 2.62, "PBEsol": 2.81}, {"member": "Zn", "r²SCAN+rVV10": 0.29, "RPBE": 0.19, "PBEsol": 0.23}], "agreement": {"margin": 0.04, "RPBE against r²SCAN+rVV10": {"on_each_member's_sign": {"agree": 19, "disagree": 0}, "on_each_pair's_order": {"agree": 159, "disagree": 2, "too_close_to_tell": 10}, "mean_difference": -0.155, "mean_absolute_difference_as_percent_of_the_mean_size": 13.1, "mean_absolute_difference_in_changes_between_members_as_percent_of_their_mean_size": 14.6}, "PBEsol against r²SCAN+rVV10": {"on_each_member's_sign": {"agree": 15, "disagree": 0, "too_close_to_tell": 1}, "on_each_pair's_order": {"agree": 116, "disagree": 0, "too_close_to_tell": 4}, "mean_difference": -0.0106, "mean_absolute_difference_as_percent_of_the_mean_size": 4.1, "mean_absolute_difference_in_changes_between_members_as_percent_of_their_mean_size": 6.9}}}]}